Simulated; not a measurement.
{"subject": "Diffusion of the Ni interstitial along the Σ5 (310)[001] symmetric tilt boundary of NiAl (CsCl type)", "series": ["Interstitials diffusing along the Σ5 (310)[001] symmetric tilt boundary of NiAl (CsCl type), in which the moving element changes", "Diffusion of the Ni interstitial along grain boundaries of NiAl (CsCl type), in which the boundary changes"], "method": "Plane-wave PAW r²SCAN, at a cutoff of 480 eV, with no spin–orbit coupling, zero-point energy, tunnelling or entropy. The periodic cell has 168 sites and one defect, 8.6 Å from its images. Its size is fixed, as are the atoms at its second boundary, 13.1 Å away. The perfect crystal's cell has 128 sites, and meshes that are about as dense. A learned potential proposed the defect's forms and the hops between them, some of several atoms at once, within about 4.5 Å of the boundary. An optimiser of ours then relaxed on r²SCAN's forces the forms that might be lowest, and the forms and saddles of the lowest routes, aiming at 0.03 eV/Å, on 5 k-points and with a Gaussian smearing of 0.25 eV. Those runs had no spin. Each relaxed hop was traced from end to end, in steps that move no atom by more than about 1 Å, so a short one may have no points but its ends and its top. No frequencies were calculated. Each energy is a single point on 28 k-points, with a search for lower electronic states, extrapolated from a smearing of 0.15 eV. There the program solves a few k-points and interpolates to the rest, and the search's trials take a coarser mesh. The other methods are such single points on r²SCAN's deciding structures, on 28 k-points, scaled to their own volume of NiAl: PBEsol (360 eV, lengths × 0.9993) and RPBE (360 eV, lengths × 1.0186). Lengths, charges and moments are r²SCAN's. A route is a chain of hops that carries the defect on without end, at least partly along the named direction, and its migration barrier is its highest point over that defect's lowest form. Forms with Ni on the other element's site, beside an extra atom of that, were sought too, and a barrier counts from one if it's lowest. Hops to them weren't sought systematically, though any that turned up count, and that atom wasn't followed away. The clean boundary has the crystal's composition, and a strongly bound defect may mean that a real one doesn't. Each migration barrier counts from the lowest state in its own cell, so where the boundary binds the mover it can have a higher one than the crystal and still carry more.", "known_errors": "In random cases without a gap, a second search, twice as hard and on another potential, changed the easiest direction's value by 0.03 eV on average (2% of the mean value), and by over 0.1 eV in 4 of 32, and the other direction's by 0.02 eV on average (1% of the mean value), and by over 0.1 eV in 3 of 32. In tests, mostly of metals' grain boundaries, a new search in a cell of about twice the area changed the easiest direction's value by 0.15 eV on average (8% of the mean value), and by over 0.1 eV in 7 of 12, and the other direction's by 0.13 eV on average (6% of the mean value), and by over 0.1 eV in 3 of 11. One ordered boundary or interface at 0 K isn't a real one, which is more disordered and has many routes.", "lab_check": "Too few measurements could be compared to pass or fail our migration barriers in conducting compounds. The mean error of r²SCAN was 1.56 eV for 3 loosely measured activation energies of guests in films of TiN (205% of their size, with all of ours too high). Such measurements disagree widely, and a film may have open gaps between its grains.", "clean_boundary": {"method": "r²SCAN", "crystal": "CsCl type", "sigma": 5, "disorientation_deg": 36.87, "energy_J_m2": 1.22, "excess_volume_A": 0.39, "work_of_separation_J_m2": 3.52, "roomiest_hole_radius_A": 2.18, "roomiest_hole_radius_in_the_bulk_A": 1.6, "repeat_in_coincidence_cells": 1, "found_by": "A search of 664 trials on interatomic potentials, ranked by the learned PET-MAD, varied the grains' slide, the boundary's number of atoms and its repeat, at the crystal's composition. r²SCAN relaxed the lowest candidates, and this is the lowest of those that ended soundly, or the simplest that ties with it."}, "doubts": ["Some of these results are doubtful; see the notes after them."], "in_the_perfect_crystal": [{"defect": "the Ni interstitial", "searched": {"PET-MAD": {"starts": 82, "forms": 2, "paths": 184}, "r²SCAN": {"forms": 2, "paths": 2, "further_tops_looked_at": 9}}, "forms": [{"form": "A", "atoms_between_sites": ["Ni", "Ni"], "Ni_atom_farthest_off_a_site": {"neighbours_A": {"Ni": [2.08, 2.38, 2.39], "Al": [2.13, 2.13, 2.6, 2.6, 2.61, 2.61]}, "next_atom_beyond_those_A": 2.91, "Voronoi_volume_A3": 10.3, "from_the_nearest_Ni_site_A": 1.04, "Bader_charge_e": -1.79}, "host_atoms_well_off_their_sites": 2, "over_the_lowest_form_eV": {"r²SCAN": 0.0}}, {"form": "B", "atoms_between_sites": ["Al", "Ni"], "Ni_atom_farthest_off_a_site": {"neighbours_A": {"Al": [2.05, 2.27, 2.27], "Ni": [2.14, 2.15]}, "next_atom_beyond_those_A": 2.66, "Voronoi_volume_A3": 10.3, "from_the_nearest_Ni_site_A": 1.6}, "host_atoms_well_off_their_sites": 1, "over_the_lowest_form_eV": {"r²SCAN": 0.22}}], "main_hops": [{"hop": 1, "between_forms": ["A", "B"], "atoms_that_move_A": [["Ni", 0.89]], "Ni_at_the_top": {"neighbours_A": {"Al": [2.05, 2.27, 2.27], "Ni": [2.14, 2.15]}, "next_atom_beyond_those_A": 2.66, "Voronoi_volume_A3": 10.3}, "top": "Its higher end, as no barrier was found between the two.", "top_over_its_two_ends_eV": {"r²SCAN": [0.22, 0.0]}, "top_over_the_lowest_form_eV": {"r²SCAN": 0.22}}], "lowest_route_in_any_direction": {"hops_in_a_repeat": 4, "repeat_A": 5.73, "highest_hop": 1, "migration_barrier_eV": {"r²SCAN": 0.22, "PBEsol": 0.2, "RPBE": 0.18}}}], "at_the_boundary": [{"defect": "the Ni interstitial", "searched": {"PET-MAD": {"starts": 246, "forms": 10, "paths": 56}, "r²SCAN": {"forms": 7, "paths": 3, "further_tops_looked_at": 1}}, "forms": [{"form": "A", "atoms_between_sites": ["Ni"], "Ni_atom_farthest_off_a_site": {"height_A": 0.0, "neighbours_A": {"Al": [2.27, 2.28, 2.28, 2.28, 2.35, 2.35], "Ni": [2.34, 2.34, 2.69]}, "next_atom_beyond_those_A": 3.56, "Voronoi_volume_A3": 10.1, "from_the_nearest_Ni_site_A": 2.18}, "host_atoms_well_off_their_sites": 1, "over_the_lowest_form_eV": {"r²SCAN": 0.0}}, {"form": "B", "atoms_between_sites": ["Ni"], "Ni_atom_farthest_off_a_site": {"height_A": 0.0, "neighbours_A": {"Al": [2.25, 2.25, 2.68], "Ni": [2.29, 2.3, 2.3, 2.3, 2.5, 2.5]}, "next_atom_beyond_those_A": 3.39, "Voronoi_volume_A3": 10.5, "from_the_nearest_Ni_site_A": 2.09}, "host_atoms_well_off_their_sites": 1, "over_the_lowest_form_eV": {"r²SCAN": 0.54}}, {"form": "C", "antisites": ["Ni on Al"], "atoms_between_sites": ["Al"], "Ni_atom_farthest_off_a_site": {"height_A": 2.21, "neighbours_A": {"Al": [2.2, 2.54, 2.6, 2.79, 2.8, 2.87], "Ni": [2.45, 2.45, 2.46, 2.46, 2.88, 2.89, 2.92, 2.93]}, "next_atom_beyond_those_A": 3.87, "Voronoi_volume_A3": 12.0, "from_the_nearest_Ni_site_A": 2.29}, "host_atoms_well_off_their_sites": 2, "over_the_lowest_form_eV": {"r²SCAN": 0.55}}, {"form": "D", "antisites": ["Ni on Al"], "atoms_between_sites": ["Al"], "Ni_atom_farthest_off_a_site": {"height_A": 0.0, "neighbours_A": {"Al": [2.53, 2.76, 2.76, 2.8, 2.8, 2.98, 2.98], "Ni": [2.66, 2.66, 2.66, 2.66, 2.85, 2.85, 2.85, 2.85]}, "next_atom_beyond_those_A": 4.06, "Voronoi_volume_A3": 14.2, "from_the_nearest_Ni_site_A": 2.56}, "host_atoms_well_off_their_sites": 2, "over_the_lowest_form_eV": {"r²SCAN": 1.25}}, {"form": "E", "antisites": ["Al on Ni", "Ni on Al"], "atoms_between_sites": ["Ni"], "Ni_atom_farthest_off_a_site": {"height_A": 3.12, "neighbours_A": {"Al": [2.34, 2.61, 2.67, 2.67], "Ni": [2.45, 2.45, 2.46, 2.48, 2.49, 2.49, 2.51]}, "next_atom_beyond_those_A": 2.95, "Voronoi_volume_A3": 11.3, "from_the_nearest_Ni_site_A": 2.32}, "host_atoms_well_off_their_sites": 3, "over_the_lowest_form_eV": {"r²SCAN": 1.59}}, {"form": "F", "atoms_between_sites": ["Al", "Al", "Ni"], "Ni_atom_farthest_off_a_site": {"height_A": 2.1, "neighbours_A": {"Ni": [2.22, 2.28], "Al": [2.28, 2.28]}, "next_atom_beyond_those_A": 2.53, "Voronoi_volume_A3": 12.5, "from_the_nearest_Ni_site_A": 1.74}, "host_atoms_well_off_their_sites": 3, "over_the_lowest_form_eV": {"r²SCAN": 1.61}}, {"form": "G", "antisites": ["Ni on Al"], "atoms_between_sites": ["Al"], "Ni_atom_farthest_off_a_site": {"height_A": 1.26, "neighbours_A": {"Al": [2.19, 2.37, 2.39, 2.48, 2.79], "Ni": [2.35, 2.5, 2.52, 2.58, 2.63]}, "next_atom_beyond_those_A": 3.11, "Voronoi_volume_A3": 11.6, "from_the_nearest_Ni_site_A": 2.12}, "host_atoms_well_off_their_sites": 2, "over_the_lowest_form_eV": {"r²SCAN": 1.92}}], "main_hops": [{"hop": 1, "between_forms": ["B", "B"], "atoms_that_move_A": [["Ni", 2.03], ["Ni", 2.02]], "Ni_at_the_top": {"height_A": 0.27, "neighbours_A": {"Al": [2.26, 2.39, 2.58, 2.95], "Ni": [2.29, 2.29, 2.3, 2.47, 2.52, 2.71]}, "next_atom_beyond_those_A": 3.38, "Voronoi_volume_A3": 11.6}, "top_over_its_two_ends_eV": {"r²SCAN": [0.77, 0.77]}, "top_over_the_lowest_form_eV": {"r²SCAN": 1.31}}, {"hop": 2, "between_forms": ["A", "B"], "atoms_that_move_A": [["Ni", 2.58], ["Ni", 2.39]], "Ni_at_the_top": {"height_A": 0.01, "neighbours_A": {"Al": [2.2, 2.21, 2.21, 2.21], "Ni": [2.24]}, "next_atom_beyond_those_A": 2.79, "Voronoi_volume_A3": 11.6}, "top_over_its_two_ends_eV": {"r²SCAN": [1.58, 1.04]}, "top_over_the_lowest_form_eV": {"r²SCAN": 1.58}}, {"hop": 3, "between_forms": ["A", "B"], "atoms_that_move_A": [["Ni", 2.72], ["Ni", 2.22], ["Ni", 2.06]], "Ni_at_the_top": {"height_A": 1.29, "neighbours_A": {"Al": [2.23, 2.25, 2.38, 2.45], "Ni": [2.36, 2.38, 2.75, 2.78, 2.81]}, "next_atom_beyond_those_A": 3.29, "Voronoi_volume_A3": 12.9}, "top_over_its_two_ends_eV": {"r²SCAN": [2.22, 1.68]}, "top_over_the_lowest_form_eV": {"r²SCAN": 2.22}}], "lowest_route_along_[001]": {"hops_in_a_repeat": 1, "repeat_A": {"[001]": 2.86, "[1-30]": 0.0}, "highest_hop": 1, "migration_barrier_eV": {"r²SCAN": 1.31, "PBEsol": 1.16, "RPBE": 1.2}}, "lowest_route_along_[1-30]": {"hops_in_a_repeat": 2, "repeat_A": {"[001]": 2.86, "[1-30]": 9.06}, "highest_hop": 3, "migration_barrier_eV": {"r²SCAN": 2.22, "PBEsol": 2.1, "RPBE": 1.93}}}], "result": {"in the perfect crystal": {"migration_barrier_eV": {"r²SCAN": 0.22, "PBEsol": 0.2, "RPBE": 0.18}}, "along [001]": {"migration_barrier_eV": {"r²SCAN": 1.31, "PBEsol": 1.16, "RPBE": 1.2}}, "along [1-30]": {"migration_barrier_eV": {"r²SCAN": 2.22, "PBEsol": 2.1, "RPBE": 1.93}}, "segregation_energy_eV_negative_if_bound": {"r²SCAN": -3.7, "PBEsol": -3.55, "RPBE": -3.33}, "easiest_top_over_the_lowest_state_in_the_perfect_crystal_eV": {"r²SCAN": -2.39, "PBEsol": -2.39, "RPBE": -2.13}, "easiest_direction_less_the_perfect_crystal_eV": {"r²SCAN": 1.09, "PBEsol": 0.97, "RPBE": 1.02}, "agreement": "The methods agree on the sign. In r²SCAN, PBEsol and RPBE the migration barrier is higher along the boundary. They span 0.12 eV, or 11% of the largest.", "with_the_segregation_energy_counted": {"about": "That difference plus the segregation energy is the change in the activation energy of the flux that this defect carries, while it's dilute and in equilibrium with the perfect crystal. A strongly bound one soon fills its sites, and then gains less. Another defect may carry more.", "easiest_direction_less_the_perfect_crystal_eV": {"r²SCAN": -2.61, "PBEsol": -2.59, "RPBE": -2.3}, "agreement": "The methods agree on the sign. In r²SCAN, PBEsol and RPBE that flux has a lower activation energy along the boundary. They span 0.31 eV, or 12% of the largest."}, "log10_rates": {"about": "The common logarithm of (kT/h) exp(−E/kT), per second, with that migration barrier as E. The prefactor is assumed, and entropies and correlation are left out, so it may be off by a few powers of ten. It's for a defect that is already there.", "at_100_C": {"easiest direction": {"r²SCAN": -4.8, "PBEsol": -2.8, "RPBE": -3.3, "spread": 2.0}, "perfect crystal": {"r²SCAN": 9.9, "PBEsol": 10.2, "RPBE": 10.5, "spread": 0.6}}, "at_400_C": {"easiest direction": {"r²SCAN": 3.3, "PBEsol": 4.5, "RPBE": 4.2, "spread": 1.2}, "perfect crystal": {"r²SCAN": 11.5, "PBEsol": 11.6, "RPBE": 11.8, "spread": 0.3}}}}, "structures": {"of": "the Ni interstitial, at the boundary, relaxed in r²SCAN", "cell_A": [[8.5913, 0.0, 0.0], [0.0, 9.056, 0.0], [0.0, 0.0, 26.1439]], "boundary_at_z_A": 13.07, "symbols": "Al Al Al Al Al Al Al Al Al Al Al Al Al Al Al Ni Ni Ni Ni Ni Ni Ni Ni Ni Al Al Al Al Al Al Al Al Al Al Al Al Al Al Al Al Al Al Al Al Al Al Al Al Al Al Al Al Al Al Al Al Al Al Al Al Al Al Al Al Al Al Al Al Al Al Al Al Al Al Al Al Al Al Al Al Al Al Al Al Al Al Al Al Al Al Al Al Al Ni Ni Ni Ni Ni Ni Ni Ni Ni Ni Ni Ni Ni Ni Ni Ni Ni Ni Ni Ni Ni Ni Ni Ni Ni Ni Ni Ni Ni Ni Ni Ni Ni Ni Ni Ni Ni Ni Ni Ni Ni Ni Ni Ni Ni Ni Ni Ni Ni Ni Ni Ni Ni Ni Ni Ni Ni Ni Ni Ni Ni Ni Ni Ni Ni Ni Ni Ni Ni Ni Ni Ni Ni Ni Ni Ni", "lowest_form_A": [[1.43, 5.4, 0.0], [1.43, 2.71, 1.27], [1.43, 0.0, 1.85], [1.43, 0.0, 24.29], [1.43, 2.71, 24.87], [4.3, 5.4, 0.0], [4.3, 2.71, 1.27], [4.3, 0.0, 1.85], [4.3, 0.0, 24.29], [4.3, 2.71, 24.87], [7.16, 5.4, 0.0], [7.16, 2.71, 1.27], [7.16, 0.0, 1.85], [7.16, 0.0, 24.29], [7.16, 2.71, 24.87], [0.0, 1.01, 0.0], [0.0, 7.2, 1.18], [0.0, 7.2, 24.96], [2.86, 1.01, 0.0], [2.86, 7.2, 1.18], [2.86, 7.2, 24.96], [5.73, 1.01, 0.0], [5.73, 7.2, 1.18], [5.73, 7.2, 24.96], [1.43, 6.34, 2.91], [1.43, 3.62, 3.84], [1.44, 0.89, 4.72], [1.43, 7.26, 5.57], [1.44, 4.51, 6.52], [1.44, 1.78, 7.47], [1.44, 8.15, 8.3], [1.42, 5.42, 9.18], [1.43, 2.68, 10.14], [1.43, 9.03, 11.19], [1.33, 6.39, 11.76], [1.39, 3.52, 13.07], [1.34, 6.39, 14.39], [1.43, 9.03, 14.96], [1.43, 2.68, 16.0], [1.42, 5.42, 16.97], [1.44, 8.15, 17.84], [1.44, 1.78, 18.68], [1.44, 4.51, 19.62], [1.43, 7.26, 20.58], [1.44, 0.89, 21.42], [1.43, 3.62, 22.3], [1.43, 6.34, 23.24], [4.3, 6.34, 2.91], [4.3, 3.62, 3.84], [4.29, 0.89, 4.72], [4.3, 7.26, 5.57], [4.3, 4.51, 6.52], [4.3, 1.78, 7.47], [4.3, 8.15, 8.3], [4.31, 5.42, 9.18], [4.3, 2.68, 10.14], [4.31, 9.03, 11.19], [4.4, 6.39, 11.76], [4.35, 3.52, 13.07], [4.4, 6.39, 14.39], [4.3, 9.03, 14.96], [4.3, 2.68, 16.0], [4.31, 5.42, 16.97], [4.3, 8.15, 17.84], [4.3, 1.78, 18.68], [4.3, 4.51, 19.62], [4.3, 7.26, 20.58], [4.29, 0.89, 21.42], [4.3, 3.62, 22.3], [4.3, 6.34, 23.24], [7.16, 6.34, 2.91], [7.16, 3.62, 3.84], [7.16, 0.89, 4.72], [7.16, 7.26, 5.57], [7.16, 4.51, 6.52], [7.16, 1.77, 7.46], [7.16, 8.16, 8.28], [7.16, 5.41, 9.19], [7.16, 2.69, 10.13], [7.16, 9.03, 11.17], [7.16, 6.34, 11.79], [7.16, 3.65, 13.07], [7.16, 6.34, 14.35], [7.16, 9.03, 14.98], [7.16, 2.69, 16.02], [7.16, 5.41, 16.95], [7.16, 8.16, 17.86], [7.16, 1.77, 18.69], [7.16, 4.51, 19.63], [7.16, 7.26, 20.58], [7.16, 0.89, 21.42], [7.16, 3.62, 22.3], [7.16, 6.34, 23.24], [0.0, 4.57, 2.0], [0.0, 1.77, 2.96], [0.0, 8.17, 3.73], [0.0, 5.43, 4.72], [0.0, 2.69, 5.66], [0.01, -0.01, 6.5], [0.0, 6.34, 7.36], [-0.0, 3.59, 8.32], [0.0, 0.86, 9.3], [-0.02, 7.27, 10.04], [-0.01, 4.45, 11.03], [-0.02, 1.82, 11.88], [-0.03, 8.11, 13.07], [-0.02, 1.82, 14.27], [-0.02, 4.45, 15.12], [-0.02, 7.27, 16.1], [0.0, 0.86, 16.84], [-0.0, 3.59, 17.82], [0.0, 6.34, 18.78], [0.01, -0.01, 19.64], [0.0, 2.69, 20.48], [0.0, 5.43, 21.43], [0.0, 8.17, 22.42], [0.0, 1.77, 23.18], [0.0, 4.57, 24.14], [2.86, 4.57, 2.0], [2.86, 1.76, 2.96], [2.86, 8.17, 3.73], [2.86, 5.43, 4.71], [2.87, 2.69, 5.68], [2.87, -0.01, 6.52], [2.87, 6.35, 7.36], [2.87, 3.6, 8.34], [2.87, 0.86, 9.32], [2.87, 7.27, 10.07], [2.87, 4.48, 10.9], [2.87, 1.8, 11.88], [2.87, 8.03, 13.07], [2.87, 1.8, 14.27], [2.87, 4.48, 15.25], [2.87, 7.27, 16.08], [2.87, 0.86, 16.83], [2.87, 3.6, 17.8], [2.87, 6.35, 18.78], [2.87, -0.01, 19.63], [2.87, 2.69, 20.47], [2.86, 5.43, 21.43], [2.86, 8.17, 22.42], [2.86, 1.77, 23.19], [2.86, 4.57, 24.14], [5.73, 4.57, 2.0], [5.73, 1.77, 2.96], [5.73, 8.17, 3.73], [5.73, 5.43, 4.72], [5.73, 2.69, 5.66], [5.72, -0.01, 6.5], [5.73, 6.34, 7.36], [5.74, 3.59, 8.32], [5.73, 0.86, 9.3], [5.76, 7.27, 10.04], [5.75, 4.45, 11.03], [5.75, 1.82, 11.88], [5.77, 8.11, 13.07], [5.75, 1.82, 14.27], [5.75, 4.45, 15.11], [5.76, 7.27, 16.1], [5.73, 0.86, 16.84], [5.74, 3.59, 17.82], [5.73, 6.34, 18.78], [5.72, -0.01, 19.64], [5.73, 2.69, 20.48], [5.73, 5.43, 21.43], [5.73, 8.17, 22.42], [5.73, 1.77, 23.18], [5.73, 4.57, 24.14], [2.87, 5.34, 13.07]], "top_of_the_easiest_route_A": [[1.43, 5.4, 0.0], [1.43, 2.71, 1.27], [1.43, 0.0, 1.85], [1.43, 0.0, 24.29], [1.43, 2.71, 24.87], [4.3, 5.4, 0.0], [4.3, 2.71, 1.27], [4.3, 0.0, 1.85], [4.3, 0.0, 24.29], [4.3, 2.71, 24.87], [7.16, 5.4, 0.0], [7.16, 2.71, 1.27], [7.16, 0.0, 1.85], [7.16, 0.0, 24.29], [7.16, 2.71, 24.87], [0.0, 1.01, 0.0], [0.0, 7.2, 1.18], [0.0, 7.2, 24.96], [2.86, 1.01, 0.0], [2.86, 7.2, 1.18], [2.86, 7.2, 24.96], [5.73, 1.01, 0.0], [5.73, 7.2, 1.18], [5.73, 7.2, 24.96], [1.43, 6.36, 2.9], [1.43, 3.64, 3.84], [1.43, 0.92, 4.74], [1.43, 7.3, 5.58], [1.43, 4.58, 6.51], [1.42, 1.83, 7.46], [1.43, 8.21, 8.33], [1.42, 5.5, 9.2], [1.35, 2.81, 10.05], [1.44, 9.11, 11.16], [1.43, 6.38, 11.81], [1.44, 3.62, 13.09], [1.43, 6.26, 14.38], [1.43, 8.88, 15.16], [1.48, 2.56, 15.9], [1.44, 5.32, 16.98], [1.43, 8.07, 17.89], [1.44, 1.71, 18.72], [1.45, 4.45, 19.62], [1.43, 7.21, 20.59], [1.43, 0.86, 21.44], [1.44, 3.6, 22.31], [1.43, 6.32, 23.24], [4.29, 6.36, 2.9], [4.29, 3.64, 3.84], [4.29, 0.92, 4.73], [4.29, 7.3, 5.58], [4.29, 4.58, 6.51], [4.31, 1.83, 7.45], [4.3, 8.21, 8.33], [4.31, 5.5, 9.2], [4.37, 2.81, 10.04], [4.27, 9.11, 11.2], [4.3, 6.38, 11.82], [4.3, 3.64, 13.09], [4.31, 6.26, 14.39], [4.33, 8.87, 15.18], [4.27, 2.55, 15.89], [4.3, 5.32, 16.98], [4.32, 8.07, 17.89], [4.3, 1.71, 18.72], [4.29, 4.45, 19.62], [4.3, 7.21, 20.59], [4.3, 0.86, 21.44], [4.3, 3.6, 22.31], [4.3, 6.32, 23.24], [7.16, 6.36, 2.9], [7.16, 3.64, 3.83], [7.16, 0.91, 4.73], [7.16, 7.3, 5.58], [7.16, 4.58, 6.49], [7.15, 1.83, 7.46], [7.16, 8.2, 8.33], [7.16, 5.5, 9.22], [7.15, 2.79, 10.1], [7.15, 9.11, 11.26], [7.16, 6.42, 11.83], [7.16, 3.7, 13.07], [7.17, 6.28, 14.38], [7.17, 8.94, 15.05], [7.17, 2.67, 16.11], [7.17, 5.32, 16.98], [7.17, 8.09, 17.88], [7.17, 1.73, 18.73], [7.16, 4.45, 19.63], [7.16, 7.21, 20.59], [7.16, 0.86, 21.44], [7.16, 3.59, 22.31], [7.16, 6.32, 23.24], [0.0, 4.58, 2.0], [0.0, 1.78, 2.97], [0.0, 8.19, 3.73], [0.0, 5.48, 4.7], [-0.0, 2.73, 5.66], [-0.0, 0.03, 6.53], [-0.0, 6.4, 7.38], [-0.03, 3.7, 8.28], [-0.03, 0.91, 9.32], [-0.01, 7.34, 10.12], [-0.02, 4.57, 11.06], [-0.06, 1.96, 11.86], [-0.18, 1.84, 14.31], [0.03, 4.4, 15.11], [-0.01, 7.15, 16.14], [0.01, 0.82, 16.89], [0.05, 3.52, 17.83], [0.0, 6.27, 18.8], [0.0, -0.06, 19.68], [0.01, 2.65, 20.51], [0.0, 5.39, 21.43], [0.0, 8.14, 22.42], [0.0, 1.76, 23.19], [0.0, 4.56, 24.14], [2.86, 4.58, 2.0], [2.86, 1.78, 2.96], [2.86, 8.19, 3.74], [2.86, 5.47, 4.71], [2.86, 2.74, 5.66], [2.86, 0.04, 6.54], [2.86, 6.4, 7.39], [2.86, 3.68, 8.3], [2.87, 0.95, 9.28], [2.86, 7.31, 10.1], [2.86, 4.57, 10.99], [2.87, 2.16, 11.64], [2.87, 7.89, 13.16], [3.99, 1.09, 13.35], [2.87, 4.43, 15.15], [2.87, 7.14, 16.15], [2.87, 0.78, 16.94], [2.87, 3.47, 17.76], [2.87, 6.28, 18.8], [2.87, -0.06, 19.68], [2.87, 2.64, 20.5], [2.87, 5.39, 21.42], [2.87, 8.15, 22.41], [2.86, 1.75, 23.2], [2.86, 4.56, 24.14], [5.73, 4.58, 2.0], [5.72, 1.78, 2.97], [5.73, 8.19, 3.73], [5.72, 5.48, 4.7], [5.73, 2.73, 5.65], [5.73, 0.03, 6.53], [5.73, 6.4, 7.38], [5.75, 3.7, 8.28], [5.74, 0.91, 9.33], [5.73, 7.34, 10.13], [5.74, 4.57, 11.06], [5.76, 1.96, 11.86], [5.72, 8.06, 13.15], [5.94, 1.83, 14.3], [5.72, 4.4, 15.11], [5.76, 7.15, 16.14], [5.74, 0.82, 16.9], [5.69, 3.52, 17.83], [5.74, 6.27, 18.8], [5.74, -0.06, 19.68], [5.72, 2.65, 20.51], [5.73, 5.39, 21.43], [5.73, 8.14, 22.42], [5.73, 1.76, 23.19], [5.73, 4.56, 24.14], [0.01, 8.05, 13.14], [1.7, 10.1, 13.28]]}, "notes_on_the_results": {"doubts": ["For the Ni interstitial, at the boundary: its highest hop along [1-30] moves 3 atoms at once, by 7.0 Å in all, in a cell only 8.6 Å wide, so its barrier may depend on that width."]}, "run_times": ["search for forms and paths on the learned potential PET-MAD (169 atoms): 1,603 s on 16 vCPUs (Intel Xeon).", "r²SCAN relaxations of forms, paths and saddles in the DFT code, 16 runs (129 to 169 atoms): 209 to 3,237 s each on 8 vCPUs (AMD EPYC, Intel Xeon).", "search for forms and paths on the learned potential PET-MAD, 9 runs (129 to 169 atoms): 2 to 4,826 s each on 8 vCPUs (AMD EPYC, Intel Xeon).", "r²SCAN single point, with a search for lower electronic states, in the DFT code, 14 runs (128 to 169 atoms): 30 to 62 s each on one H200.", "PBEsol stresses of the perfect crystal, for its lattice, in the DFT code (2 atoms): 5 s on 16 vCPUs (AMD EPYC).", "PBEsol single point, with a search for lower electronic states, in the DFT code, 7 runs (128 to 169 atoms): 16 to 25 s each on one H200.", "RPBE stresses of the perfect crystal, for its lattice, in the DFT code (2 atoms): 7 s on 16 vCPUs (AMD EPYC).", "RPBE single point, with a search for lower electronic states, in the DFT code, 6 runs (129 to 169 atoms): 17 to 29 s each on one H200.", "r²SCAN single point, with a search for lower electronic states, in the DFT code (129 atoms): 33 s on one H100.", "RPBE single point, with a search for lower electronic states, in the DFT code (128 atoms): 18 s on one H100."]}